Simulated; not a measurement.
{"material": "Pmn2₁ Cu₂MgSiS₄(110) on Pm-3m KHgF₃(100)", "family": "junctions of semiconductors and insulators", "design": {"substrate": "KHgF3", "film": "Cu2MgSiS4", "fit": 1}, "method": "One abrupt interface between two stoichiometric slabs in vacuum, at 0 K, with the film strained to the substrate. Indices are on the axes of each space group's standard setting. Each crystal was relaxed beforehand in r²SCAN+rVV10 in VASP. The learned potential PET-MAD ranked its faces and endings, and with D3 chose the arrangement, and but for magnetic metals and some other magnets set the film's thinning and inner displacements and each slab's far face, which DFT holds as they are. r²SCAN+rVV10 in our DFT code (PAW, 480 eV, dipole correction) relaxed up to 6 Å on each side of the interface, and the same atoms of each slab alone, for up to three pairs of endings. The values are those of the pair with the highest work of separation less the cost of its two cuts, which is the potential's less what the bare slabs gain in DFT. Band edges are those of the unstrained bulk crystals in HSE06, plus any spin–orbit shift from r²SCAN in VASP, lined up by the atoms' potentials in each slab's middle, and followed to the interface along any field there.", "check_against_measurements": {"summary": "The valence offsets were compared with published measurements on 103 pairs, whatever face was measured, and the conduction offsets on 40, many of them derived from measured gaps. They were 0.91 and 0.93 eV off (root mean square). Half of the valence offsets were within 0.38 eV, but 19 missed by over 1 eV, and the worst by 3.9 eV. Sorted afterwards, those with a face that is said to be made neutral by a partly filled plane, or with a warning of a field, did no better than predicting no change, and those with a gap of over 6 eV were about 1.2 eV off. The work and the dipole are unchecked. About a fifth of the library was added after this comparison: most of its magnets, ordered alloys and semimetals, every crystal of over 24 atoms, and those with Pr, Nd or a noble gas.", "properties": {"valence offset": {"bar": "missed, with a mean error in a change of 0.92 eV, against a bar of 0.35 and 1.76 for predicting no change", "least_change_taken_as_resolved": "0.95 eV"}, "conduction offset": {"bar": "missed, with a mean error in a change of 0.70 eV, against a bar of 0.35 and 1.42 for predicting no change", "least_change_taken_as_resolved": "0.95 eV"}}}, "warnings": ["Nothing tests how far the two crystals would react in time, or whether this interface could be grown. Other faces, endings or oxygen contents can give very different values."], "caution": "Some of these results are doubtful; see the notes after them.", "substrate": {"formula": "KHgF3", "space_group": "Pm-3m", "lattice_lengths_A": [4.51, 4.51, 4.51], "face": "(100)", "cells_in_the_ending": 1, "outer_planes_before_relaxing": "HgF₂, KF at 2.3 Å", "on_the_relaxed_bare_face": "each element's outermost atom lies at a depth of 0.0 Å for F, 0.4 Å for Hg and 2.7 Å for K", "hse06_gap_eV": 2.17, "r2scan_rvv10_gap_without_spin_orbit_coupling_eV": 1.03, "spin_orbit_coupling_included": true, "bare_ionisation_energy_eV": 6.92, "bare_electron_affinity_eV": 4.75}, "film": {"formula": "Cu2MgSiS4", "space_group": "Pmn2_1", "lattice_lengths_A": [7.507, 6.385, 6.154], "face": "(110)", "cells_in_the_ending": 1, "outer_planes_before_relaxing": "MgS, CuS at 0.4 Å, CuS at 1.2 Å, SiS at 1.7 Å", "on_the_relaxed_bare_face": "each element's outermost atom lies at a depth of 0.0 Å for S, 0.7 Å for Mg, 0.9 Å for Cu and 1.6 Å for Si", "note": "The lattice lengths are the unstrained crystal's, and the bare levels the strained film's.", "hse06_gap_eV": 3.11, "r2scan_rvv10_gap_without_spin_orbit_coupling_eV": 2.24, "spin_orbit_coupling_included": true, "bare_ionisation_energy_eV": 5.8, "bare_electron_affinity_eV": 2.69}, "fit": "2 cells of Cu₂MgSiS₄(110) on 6 of KHgF₃(100), with [001] along [011], in 122.1 Å² and 278 atoms; the film is strained by +3.6% and −2.9% in the plane and +0.0% along its normal", "values": {"valence_offset_eV": 1.18, "conduction_offset_eV": 2.12, "work_of_separation_J_per_m2": 1.21, "shortest_distance_across_A": 1.85, "interface_dipole_eV": 0.06, "alignment": "staggered (type II), with the lower conduction edge in KHgF₃ and the higher valence edge in Cu₂MgSiS₄"}, "standard_errors": {"valence_offset_eV": 0.2, "conduction_offset_eV": 0.2, "interface_dipole_eV": 0.2}, "definitions": {"valence_offset_eV": "The film's valence edge less the substrate's.", "conduction_offset_eV": "The film's conduction edge less the substrate's.", "work_of_separation_J_per_m2": "The energy to part the interface into two relaxed slabs, with the film still strained.", "shortest_distance_across_A": "The shortest distance between an atom of the substrate and one of the film.", "interface_dipole_eV": "How far joining raises the film's levels against the substrate's, from where a common vacuum level puts them.", "standard_errors": "Rough allowances for tied endings, a field in a slab, charge in r²SCAN's bands or a semimetal's gap on the k-mesh. They aren't statistical, and leave out the method's own error."}, "search": ["the learned potential PET-MAD, with D3's dispersion, relaxed 32 placings of 2 pairs of endings, and has a work of separation of 1.18 J/m² for this one", "KHgF₃ ends, before relaxing and in one cell of its face, in HgF₂, KF at 2.3 Å", "Cu₂MgSiS₄ ends, before relaxing and in one cell of its face, in MgS, CuS at 0.4 Å, CuS at 1.2 Å, SiS at 1.7 Å"], "other_endings": ["in the same DFT with KHgF₃ ending in KF, HgF₂ at 2.3 Å, which ranks 0.53 J/m² behind: valence offset +1.91 eV, conduction offset +2.85 eV, dipole +1.28 eV and work of separation 0.71 J/m², with a bare ionisation energy of 6.42 eV for KHgF₃ and Mg–F nearest across (its joined cell's furthest atom, of F, moved 2.15 Å; less sure, for a field in a slab, charge in r²SCAN's own bands, states deep in a bare slab's gap and a rearranged joined cell)"], "bonding": "shortest distance across 1.85 Å (Mg–F, the film's atom first); contacts within 1.17 times their covalent radii and 0.7 Å of both atoms' shortest: Mg–F 4.1 per nm² at 1.85–1.89 Å, Cu–F 1.6 per nm² at 2.03–2.04 Å, S–Hg 4.1 per nm² at 2.37–2.55 Å, Cu–Hg 1.6 per nm² at 2.67–2.86 Å", "structure": {"cell_A": [[4.51, 4.51, 0.0], [-13.531, 13.531, 0.0], [0.0, 0.0, 53.76]], "symbols": "K F Hg F F K F Hg F F K F Hg F F K F Hg F F K F Hg F F K F Hg F F K F Hg F F K F Hg F F K F Hg F F K F Hg F F K F Hg F F K F Hg F F K F Hg F F K F Hg F F K F Hg F F K F Hg F F K F Hg F F K F Hg F F K F Hg F F K F Hg F F K F Hg F F K F Hg F F K F Hg F F K F Hg F F K F Hg F F K F Hg F F K F Hg F F K F Hg F F K F Hg F F K F Hg F F Mg S Cu S Cu S Si S S Si S Cu S Cu S Mg Mg S Cu S Cu S Si S S Si S Cu S Cu S Mg Mg S Cu S Cu S Si S S Si S Cu S Cu S Mg Mg S Cu S Cu S Si S S Si S Cu S Cu S Mg Mg S Cu S Cu S Si S S Si S Cu S Cu S Mg Mg S Cu S Cu S Si S S Si S Cu S Cu S Mg Mg S Cu S Cu S Si S S Si S Cu S Cu S Mg Mg S Cu S Cu S Si S S Si S Cu S Cu S Mg", "substrate_atoms": 150, "positions_from_the_learned_potential_A": [[-4.63, 13.22, 7.31], [-6.89, 11.99, 6.95], [-6.96, 11.18, 9.03], [-9.21, 10.93, 8.71], [-7.27, 8.96, 9.56], [-4.79, 13.54, 11.36], [-6.29, 11.26, 11.2], [-6.77, 11.28, 13.43], [-9.02, 11.28, 13.43], [-6.77, 9.02, 13.43], [-9.02, 9.02, 15.68], [-6.77, 11.28, 15.68], [-6.77, 11.28, 17.94], [-9.02, 11.28, 17.94], [-6.77, 9.02, 17.94], [-9.02, 9.02, 20.19], [-6.77, 11.28, 20.19], [-6.77, 11.28, 22.45], [-9.02, 11.28, 22.45], [-6.77, 9.02, 22.45], [-4.62, 13.49, 24.35], [-6.37, 11.5, 24.67], [-6.8, 11.51, 27.0], [-8.73, 11.06, 25.97], [-6.08, 9.27, 26.9], [-9.14, 13.22, 7.31], [-11.4, 11.99, 6.95], [-6.96, 15.69, 9.03], [-9.21, 15.44, 8.71], [-7.27, 13.47, 9.56], [-9.3, 13.54, 11.36], [-10.8, 11.26, 11.2], [-6.77, 15.79, 13.43], [-9.02, 15.79, 13.43], [-6.77, 13.53, 13.43], [-9.02, 13.53, 15.68], [-6.77, 15.79, 15.68], [-6.77, 15.79, 17.94], [-9.02, 15.79, 17.94], [-6.77, 13.53, 17.94], [-9.02, 13.53, 20.19], [-6.77, 15.79, 20.19], [-6.77, 15.79, 22.45], [-9.02, 15.79, 22.45], [-6.77, 13.53, 22.45], [-8.64, 13.28, 24.25], [-6.68, 15.16, 24.67], [-10.93, 11.43, 26.63], [-8.93, 16.25, 26.12], [-7.79, 13.78, 26.81], [-0.12, 8.71, 7.31], [-2.38, 7.48, 6.95], [-2.45, 6.67, 9.03], [-4.7, 6.42, 8.71], [-2.76, 4.45, 9.56], [-0.28, 9.03, 11.36], [-1.78, 6.75, 11.2], [-2.26, 6.77, 13.43], [-4.51, 6.77, 13.43], [-2.26, 4.51, 13.43], [-4.51, 4.51, 15.68], [-2.26, 6.77, 15.68], [-2.26, 6.77, 17.94], [-4.51, 6.77, 17.94], [-2.26, 4.51, 17.94], [-4.51, 4.51, 20.19], [-2.26, 6.77, 20.19], [-2.26, 6.77, 22.45], [-4.51, 6.77, 22.45], [-2.26, 4.51, 22.45], [-0.39, 8.85, 24.35], [-1.68, 6.58, 24.67], [-2.92, 5.89, 26.33], [-5.02, 6.6, 25.65], [-2.16, 3.98, 25.38], [-4.63, 8.71, 7.31], [-6.89, 7.48, 6.95], [-2.45, 11.18, 9.03], [-4.7, 10.93, 8.71], [-2.76, 8.96, 9.56], [-4.79, 9.03, 11.36], [-6.29, 6.75, 11.2], [-6.77, 6.77, 13.43], [-4.51, 11.28, 13.43], [-2.26, 9.02, 13.43], [-4.51, 9.02, 15.68], [-6.77, 6.77, 15.68], [-6.77, 6.77, 17.94], [-4.51, 11.28, 17.94], [-2.26, 9.02, 17.94], [-4.51, 9.02, 20.19], [-6.77, 6.77, 20.19], [-6.77, 6.77, 22.45], [-4.51, 11.28, 22.45], [-2.26, 9.02, 22.45], [-4.64, 9.21, 24.65], [-3.07, 11.43, 24.69], [-7.1, 7.3, 26.78], [-4.85, 12.49, 27.02], [-2.57, 8.65, 26.19], [-9.14, 17.73, 7.31], [2.13, 2.97, 6.95], [2.06, 2.16, 9.03], [-0.19, 1.91, 8.71], [-11.78, 13.47, 9.56], [4.23, 4.52, 11.36], [-10.8, 15.77, 11.2], [2.26, 2.26, 13.43], [-0.0, 2.26, 13.43], [-11.28, 13.53, 13.43], [0.0, 0.0, 15.68], [2.26, 2.26, 15.68], [2.26, 2.26, 17.94], [-0.0, 2.26, 17.94], [-11.28, 13.53, 17.94], [0.0, 0.0, 20.19], [2.26, 2.26, 20.19], [2.26, 2.26, 22.45], [-0.0, 2.26, 22.45], [-11.28, 13.53, 22.45], [0.39, 0.4, 24.76], [1.56, 2.78, 24.81], [2.0, 3.41, 26.82], [0.28, 1.66, 27.25], [-10.61, 13.95, 25.75], [-0.12, 4.2, 7.31], [-2.38, 2.97, 6.95], [2.06, 6.67, 9.03], [-0.19, 6.42, 8.71], [1.76, 4.45, 9.56], [-0.28, 4.52, 11.36], [-1.78, 2.24, 11.2], [-2.26, 2.26, 13.43], [-0.0, 6.77, 13.43], [2.26, 4.51, 13.43], [-0.0, 4.51, 15.68], [-2.26, 2.26, 15.68], [-2.26, 2.26, 17.94], [-0.0, 6.77, 17.94], [2.26, 4.51, 17.94], [-0.0, 4.51, 20.19], [-2.26, 2.26, 20.19], [-2.26, 2.26, 22.45], [-0.0, 6.77, 22.45], [2.26, 4.51, 22.45], [0.05, 4.72, 24.24], [2.42, 5.57, 25.49], [-2.09, 2.48, 27.17], [0.15, 8.19, 26.88], [0.7, 5.26, 27.52], [-3.77, 4.53, 46.03], [-1.11, 7.73, 46.81], [-0.36, 5.84, 45.86], [-1.45, 3.92, 46.25], [-13.0, 13.77, 44.99], [-10.06, 16.88, 45.63], [-2.44, 8.25, 45.22], [-4.02, 6.75, 45.17], [1.41, 5.91, 44.48], [-1.61, 2.96, 44.36], [0.32, 2.19, 43.93], [2.06, 3.74, 43.91], [-1.4, 8.32, 43.3], [-4.21, 5.37, 43.29], [-2.15, 4.38, 42.83], [-0.38, 6.13, 42.8], [0.2, 1.02, 41.8], [2.94, 3.82, 41.82], [-2.86, 8.55, 41.48], [-4.36, 6.81, 41.44], [-2.17, 3.35, 40.78], [0.75, 6.21, 40.61], [1.55, 4.25, 40.26], [-0.01, 2.78, 40.17], [-1.46, 8.74, 39.65], [-4.49, 5.79, 39.55], [-2.55, 4.99, 39.2], [-0.91, 6.59, 39.04], [2.57, 4.39, 38.38], [-0.22, 1.39, 38.33], [-11.7, 13.96, 38.0], [-9.95, 15.72, 37.95], [-2.63, 3.89, 37.0], [0.1, 6.66, 36.96], [1.07, 4.63, 36.62], [-0.43, 2.88, 36.57], [-5.01, 6.19, 35.92], [-2.09, 9.05, 35.75], [-1.29, 7.09, 35.4], [-2.85, 5.62, 35.3], [2.46, 4.82, 34.79], [-0.57, 1.87, 34.69], [-12.15, 14.59, 34.33], [-10.51, 16.2, 34.17], [-0.27, 7.23, 33.51], [-3.06, 4.23, 33.47], [-1.03, 3.24, 33.11], [0.7, 5.01, 33.11], [-12.26, 13.43, 32.15], [-9.55, 16.23, 32.09], [-1.72, 7.48, 31.72], [-3.2, 5.7, 31.73], [-1.19, 2.25, 31.03], [1.72, 5.1, 30.9], [2.52, 3.14, 30.57], [0.98, 1.66, 30.51], [-0.42, 7.71, 29.85], [-3.36, 4.67, 29.83], [-1.51, 3.76, 29.29], [0.04, 5.49, 29.43], [-9.96, 16.74, 28.7], [-12.86, 13.82, 28.7], [-3.56, 6.43, 28.59], [-1.52, 8.35, 27.67], [-10.53, 11.29, 46.03], [-7.87, 14.5, 46.81], [-7.13, 12.61, 45.86], [-8.21, 10.69, 46.25], [-6.24, 7.0, 44.99], [-3.29, 10.12, 45.63], [-9.21, 15.01, 45.22], [-10.79, 13.51, 45.17], [-5.36, 12.67, 44.48], [-8.38, 9.73, 44.36], [-6.44, 8.96, 43.93], [-4.71, 10.5, 43.91], [-8.17, 15.08, 43.3], [-10.97, 12.13, 43.29], [-8.92, 11.14, 42.83], [-7.15, 12.9, 42.8], [-6.57, 7.79, 41.8], [-3.82, 10.58, 41.82], [-9.62, 15.32, 41.48], [-11.12, 13.57, 41.44], [-8.93, 10.11, 40.78], [-6.02, 12.97, 40.61], [-5.21, 11.02, 40.26], [-6.78, 9.55, 40.17], [-8.23, 15.51, 39.65], [-11.26, 12.56, 39.55], [-9.31, 11.75, 39.2], [-7.67, 13.36, 39.04], [-4.2, 11.15, 38.38], [-6.99, 8.15, 38.33], [-4.93, 7.19, 38.0], [-3.19, 8.96, 37.95], [-9.4, 10.65, 37.0], [-6.67, 13.42, 36.96], [-5.7, 11.39, 36.62], [-7.2, 9.65, 36.57], [-11.77, 12.95, 35.92], [-8.86, 15.81, 35.75], [-8.05, 13.86, 35.4], [-9.62, 12.39, 35.3], [-4.3, 11.58, 34.79], [-7.33, 8.63, 34.69], [-5.39, 7.82, 34.33], [-3.75, 9.43, 34.17], [-7.04, 13.99, 33.51], [-9.83, 10.99, 33.47], [-7.77, 10.05, 33.15], [-6.02, 11.81, 33.07], [-5.4, 6.76, 32.11], [-2.68, 9.54, 32.14], [-8.46, 14.21, 31.69], [-10.03, 12.51, 31.77], [-7.81, 9.18, 31.02], [-4.87, 12.0, 30.89], [-4.04, 10.06, 30.57], [-5.64, 8.62, 30.49], [-7.22, 14.51, 29.82], [-10.18, 11.43, 29.91], [-8.26, 10.68, 29.37], [-6.85, 12.33, 29.8], [-2.95, 10.14, 28.74], [-5.69, 6.92, 29.04], [-10.77, 12.93, 28.47], [-9.42, 14.66, 27.01]], "relaxed_positions_A": [[-4.63, 13.22, 7.31], [-6.89, 11.99, 6.95], [-6.96, 11.18, 9.03], [-9.21, 10.93, 8.71], [-7.27, 8.96, 9.56], [-4.79, 13.54, 11.36], [-6.29, 11.26, 11.2], [-6.77, 11.28, 13.43], [-9.02, 11.28, 13.43], [-6.77, 9.02, 13.43], [-9.02, 9.02, 15.68], [-6.77, 11.28, 15.68], [-6.77, 11.28, 17.94], [-9.02, 11.28, 17.94], [-6.77, 9.02, 17.94], [-9.02, 9.02, 20.19], [-6.77, 11.28, 20.19], [-6.77, 11.28, 22.45], [-9.02, 11.28, 22.45], [-6.77, 9.02, 22.45], [-4.61, 13.47, 24.4], [-6.38, 11.5, 24.65], [-6.84, 11.47, 27.02], [-8.75, 11.08, 25.91], [-6.22, 9.22, 26.76], [-9.14, 13.22, 7.31], [-11.4, 11.99, 6.95], [-6.96, 15.69, 9.03], [-9.21, 15.44, 8.71], [-7.27, 13.47, 9.56], [-9.3, 13.54, 11.36], [-10.8, 11.26, 11.2], [-6.77, 15.79, 13.43], [-9.02, 15.79, 13.43], [-6.77, 13.53, 13.43], [-9.02, 13.53, 15.68], [-6.77, 15.79, 15.68], [-6.77, 15.79, 17.94], [-9.02, 15.79, 17.94], [-6.77, 13.53, 17.94], [-9.02, 13.53, 20.19], [-6.77, 15.79, 20.19], [-6.77, 15.79, 22.45], [-9.02, 15.79, 22.45], [-6.77, 13.53, 22.45], [-8.63, 13.26, 24.26], [-6.68, 15.17, 24.64], [-10.94, 11.44, 26.61], [-8.91, 16.23, 26.09], [-7.75, 13.76, 26.76], [-0.12, 8.71, 7.31], [-2.38, 7.48, 6.95], [-2.45, 6.67, 9.03], [-4.7, 6.42, 8.71], [-2.76, 4.45, 9.56], [-0.28, 9.03, 11.36], [-1.78, 6.75, 11.2], [-2.26, 6.77, 13.43], [-4.51, 6.77, 13.43], [-2.26, 4.51, 13.43], [-4.51, 4.51, 15.68], [-2.26, 6.77, 15.68], [-2.26, 6.77, 17.94], [-4.51, 6.77, 17.94], [-2.26, 4.51, 17.94], [-4.51, 4.51, 20.19], [-2.26, 6.77, 20.19], [-2.26, 6.77, 22.45], [-4.51, 6.77, 22.45], [-2.26, 4.51, 22.45], [-0.42, 8.85, 24.36], [-1.72, 6.58, 24.64], [-2.89, 5.83, 26.35], [-4.99, 6.61, 25.63], [-2.19, 3.97, 25.31], [-4.63, 8.71, 7.31], [-6.89, 7.48, 6.95], [-2.45, 11.18, 9.03], [-4.7, 10.93, 8.71], [-2.76, 8.96, 9.56], [-4.79, 9.03, 11.36], [-6.29, 6.75, 11.2], [-6.77, 6.77, 13.43], [-4.51, 11.28, 13.43], [-2.26, 9.02, 13.43], [-4.51, 9.02, 15.68], [-6.77, 6.77, 15.68], [-6.77, 6.77, 17.94], [-4.51, 11.28, 17.94], [-2.26, 9.02, 17.94], [-4.51, 9.02, 20.19], [-6.77, 6.77, 20.19], [-6.77, 6.77, 22.45], [-4.51, 11.28, 22.45], [-2.26, 9.02, 22.45], [-4.65, 9.21, 24.64], [-3.04, 11.39, 24.63], [-7.07, 7.15, 26.75], [-4.83, 12.35, 26.94], [-2.55, 8.67, 26.19], [-9.14, 17.73, 7.31], [2.13, 2.97, 6.95], [2.06, 2.16, 9.03], [-0.19, 1.91, 8.71], [-11.78, 13.47, 9.56], [4.23, 4.52, 11.36], [-10.8, 15.77, 11.2], [2.26, 2.26, 13.43], [0.0, 2.26, 13.43], [-11.28, 13.53, 13.43], [0.0, 0.0, 15.68], [2.26, 2.26, 15.68], [2.26, 2.26, 17.94], [0.0, 2.26, 17.94], [-11.28, 13.53, 17.94], [0.0, 0.0, 20.19], [2.26, 2.26, 20.19], [2.26, 2.26, 22.45], [0.0, 2.26, 22.45], [-11.28, 13.53, 22.45], [0.41, 0.42, 24.79], [1.59, 2.81, 24.78], [2.03, 3.39, 26.81], [0.31, 1.68, 27.23], [-10.59, 13.97, 25.75], [-0.12, 4.2, 7.31], [-2.38, 2.97, 6.95], [2.06, 6.67, 9.03], [-0.19, 6.42, 8.71], [1.76, 4.45, 9.56], [-0.28, 4.52, 11.36], [-1.78, 2.24, 11.2], [-2.26, 2.26, 13.43], [0.0, 6.77, 13.43], [2.26, 4.51, 13.43], [0.0, 4.51, 15.68], [-2.26, 2.26, 15.68], [-2.26, 2.26, 17.94], [0.0, 6.77, 17.94], [2.26, 4.51, 17.94], [0.0, 4.51, 20.19], [-2.26, 2.26, 20.19], [-2.26, 2.26, 22.45], [0.0, 6.77, 22.45], [2.26, 4.51, 22.45], [0.06, 4.75, 24.29], [2.45, 5.62, 25.47], [-2.1, 2.48, 27.18], [0.13, 8.19, 26.86], [0.65, 5.25, 27.42], [-3.76, 4.55, 46.02], [-1.11, 7.75, 46.8], [-0.36, 5.86, 45.86], [-1.45, 3.94, 46.25], [-13.0, 13.78, 44.98], [-10.06, 16.9, 45.63], [-2.44, 8.26, 45.22], [-4.02, 6.76, 45.16], [1.41, 5.92, 44.47], [-1.61, 2.98, 44.36], [0.33, 2.21, 43.93], [2.06, 3.76, 43.9], [-1.4, 8.33, 43.29], [-4.2, 5.39, 43.29], [-2.15, 4.39, 42.83], [-0.38, 6.15, 42.79], [0.2, 1.04, 41.79], [2.94, 3.83, 41.81], [-2.85, 8.57, 41.47], [-4.35, 6.83, 41.43], [-2.16, 3.36, 40.78], [0.75, 6.22, 40.61], [1.56, 4.27, 40.26], [-0.01, 2.8, 40.16], [-1.46, 8.76, 39.65], [-4.49, 5.81, 39.55], [-2.54, 5.0, 39.19], [-0.9, 6.61, 39.03], [2.57, 4.4, 38.37], [-0.22, 1.4, 38.33], [-11.7, 13.97, 37.99], [-9.95, 15.74, 37.94], [-2.63, 3.9, 36.99], [0.1, 6.67, 36.96], [1.07, 4.65, 36.61], [-0.43, 2.9, 36.57], [-5.0, 6.2, 35.92], [-2.09, 9.06, 35.74], [-1.28, 7.11, 35.39], [-2.85, 5.64, 35.3], [2.47, 4.83, 34.78], [-0.56, 1.89, 34.68], [-12.15, 14.61, 34.33], [-10.51, 16.22, 34.17], [-0.27, 7.24, 33.51], [-3.06, 4.24, 33.47], [-1.03, 3.25, 33.1], [0.71, 5.03, 33.11], [-12.26, 13.44, 32.15], [-9.55, 16.23, 32.07], [-1.73, 7.47, 31.72], [-3.2, 5.69, 31.7], [-1.17, 2.25, 31.02], [1.73, 5.11, 30.88], [2.53, 3.15, 30.56], [0.99, 1.67, 30.5], [-0.41, 7.69, 29.85], [-3.36, 4.66, 29.81], [-1.51, 3.75, 29.27], [0.06, 5.46, 29.36], [-9.94, 16.76, 28.68], [-12.86, 13.84, 28.69], [-3.55, 6.43, 28.55], [-1.54, 8.3, 27.69], [-10.53, 11.31, 46.02], [-7.87, 14.52, 46.8], [-7.12, 12.62, 45.86], [-8.21, 10.7, 46.25], [-6.24, 7.02, 44.98], [-3.29, 10.13, 45.63], [-9.21, 15.03, 45.22], [-10.78, 13.53, 45.16], [-5.36, 12.69, 44.47], [-8.37, 9.74, 44.36], [-6.44, 8.98, 43.93], [-4.7, 10.52, 43.9], [-8.17, 15.1, 43.29], [-10.97, 12.15, 43.29], [-8.92, 11.16, 42.83], [-7.14, 12.91, 42.79], [-6.56, 7.8, 41.79], [-3.82, 10.6, 41.81], [-9.62, 15.34, 41.47], [-11.12, 13.59, 41.43], [-8.93, 10.13, 40.78], [-6.01, 12.99, 40.61], [-5.21, 11.04, 40.26], [-6.78, 9.56, 40.16], [-8.22, 15.52, 39.65], [-11.25, 12.58, 39.55], [-9.31, 11.77, 39.19], [-7.67, 13.38, 39.03], [-4.2, 11.17, 38.37], [-6.98, 8.17, 38.33], [-4.93, 7.21, 37.99], [-3.18, 8.97, 37.94], [-9.4, 10.67, 36.99], [-6.67, 13.44, 36.96], [-5.69, 11.41, 36.61], [-7.19, 9.67, 36.57], [-11.77, 12.97, 35.92], [-8.85, 15.83, 35.74], [-8.05, 13.88, 35.39], [-9.62, 12.4, 35.3], [-4.3, 11.6, 34.78], [-7.33, 8.65, 34.68], [-5.38, 7.84, 34.33], [-3.74, 9.45, 34.17], [-7.04, 14.01, 33.51], [-9.82, 11.01, 33.47], [-7.76, 10.05, 33.13], [-6.02, 11.82, 33.08], [-5.39, 6.76, 32.13], [-2.68, 9.54, 32.14], [-8.46, 14.19, 31.67], [-10.04, 12.51, 31.74], [-7.82, 9.17, 31.0], [-4.89, 12.0, 30.88], [-4.04, 10.08, 30.59], [-5.63, 8.62, 30.5], [-7.24, 14.51, 29.78], [-10.18, 11.44, 29.89], [-8.26, 10.67, 29.34], [-6.85, 12.33, 29.74], [-2.91, 10.13, 28.76], [-5.67, 6.96, 29.02], [-10.77, 12.94, 28.44], [-9.37, 14.65, 27.02]], "largest_force_eV_per_A": 0.025}, "notes_on_the_results": {"warnings": ["In r²SCAN's narrower gaps the two crystals' bands overlap, so charge that passes between them may make the offsets too small.", "The joined cell has rearranged, moving an atom of F in KHgF₃ by 1.8 Å and an atom of Mg in Cu₂MgSiS₄ by 1.3 Å, and another search could end elsewhere.", "The crystals have begun to react or mix, and the values include that. These atoms have lost at least half of their shortest bonds to their own crystal, and are bonded to the other: 2 F of KHgF₃ (from Hg to Mg).", "In the joined cell, through much of the slab of KHgF₃, some distances between neighbours have changed by about 0.5 Å beyond any strain, so it may no longer have the structure that is named."]}, "run_times": ["structure search with the learned potential PET-MAD and D3 (278 atoms): 1,513 s on 16 vCPUs (Intel Xeon).", "r²SCAN+rVV10 potentials and edges of a bulk crystal in our DFT code, 2 runs (5 to 16 atoms): 4 to 19 s each on 16 vCPUs (AMD EPYC, Intel Xeon).", "HSE06 band edges of a bulk crystal in our DFT code, 2 runs (5 to 16 atoms): 11 to 22 s each on 16 vCPUs (Intel Xeon).", "r²SCAN+rVV10 relaxation of a slab in our DFT code, 2 runs (278 atoms): 1,240 to 2,738 s each on 60 vCPUs (Intel Xeon).", "r²SCAN+rVV10 single point of a slab in our DFT code, 2 runs (278 atoms): 371 to 723 s each on 60 vCPUs (Intel Xeon).", "r²SCAN+rVV10 relaxation of a slab in our DFT code, 3 runs (128 to 150 atoms): 273 to 663 s each on 16 vCPUs (AMD EPYC, Intel Xeon).", "r²SCAN+rVV10 single point of a slab in our DFT code, 3 runs (128 to 150 atoms): 92 to 198 s each on 16 vCPUs (AMD EPYC, Intel Xeon)."]}